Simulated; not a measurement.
{"series": "On SrF₂(111), one Sr atom takes one py after another", "what_changes": "their number", "about": "These values are gathered from the members' own records, and the series may have further members that aren't given here. A pair of members is compared in the methods that have both. The methods disagree on it if two put it in opposite orders, each by more than any stated margin, and it's otherwise too close to tell if one is within that margin. Signs are counted likewise. A percentage is null where the mean size is within the margin. Agreement between methods doesn't show that they're right.", "quantities": [{"quantity": "the energy to take up the last ligand, in eV", "methods_and_checks": ["A model of a step in thermal atomic layer etching. Materials and reagents are varied systematically, so this pair needn't be a known or workable etch. Each value is the energy of its equation's right side less the left, so a large positive one is a very unfavourable step. What isn't in square brackets is a gas. Each gas is the one written molecule, though some would condense or form dimers, as those of Al and Ga do strongly. Plane-wave PAW DFT, with no zero-point terms. Learned potentials proposed the structures, r²SCAN+rVV10 converged them, and any other method is a single point on those. RPBE has no dispersion term, so can put a state that dispersion binds, as it does a large adsorbed molecule, far too high. This sort of step hasn't been checked against measurements on surfaces. With two or more ligands on the atom, one search alone can miss a far lower form. "], "members": [{"member": "1", "note": "[surface] + pyridine → [Sr with 1 py]. py is pyridine.", "r²SCAN+rVV10": -0.61, "HSE06-D3(BJ)": -0.69, "rev-vdW-DF2": -0.55, "RPBE": -0.15, "ωB97M-V": -0.61}, {"member": "2", "note": "[Sr with 1 py] + pyridine → [Sr with 2 py]. py is pyridine. By a learned potential, the surface with 2 py on its Sr atom is metastable by about 0.4 eV. Its own record lists a doubt.", "r²SCAN+rVV10": -0.38, "HSE06-D3(BJ)": -0.39, "rev-vdW-DF2": -0.23, "RPBE": 0.65, "ωB97M-V": -0.38}], "agreement": {"margin": 0.03, "all methods but RPBE": {"on_each_member's_sign": {"agree": 2, "disagree": 0}, "on_each_pair's_order": {"agree": 1, "disagree": 0}}, "all methods": {"on_each_member's_sign": {"agree": 1, "disagree": 1}, "on_each_pair's_order": {"agree": 1, "disagree": 0}}, "HSE06-D3(BJ) against r²SCAN+rVV10": {"on_each_member's_sign": {"agree": 2, "disagree": 0}, "on_each_pair's_order": {"agree": 1, "disagree": 0}, "mean_difference": -0.045, "mean_absolute_difference_as_percent_of_the_mean_size": 9.1, "mean_absolute_difference_in_changes_between_members_as_percent_of_their_mean_size": 30.4}, "rev-vdW-DF2 against r²SCAN+rVV10": {"on_each_member's_sign": {"agree": 2, "disagree": 0}, "on_each_pair's_order": {"agree": 1, "disagree": 0}, "mean_difference": 0.105, "mean_absolute_difference_as_percent_of_the_mean_size": 21.2, "mean_absolute_difference_in_changes_between_members_as_percent_of_their_mean_size": 39.1}, "ωB97M-V against r²SCAN+rVV10": {"on_each_member's_sign": {"agree": 2, "disagree": 0}, "on_each_pair's_order": {"agree": 1, "disagree": 0}, "mean_difference": 0.0, "mean_absolute_difference_as_percent_of_the_mean_size": 0.0, "mean_absolute_difference_in_changes_between_members_as_percent_of_their_mean_size": 0.0}, "RPBE against r²SCAN+rVV10": {"on_each_member's_sign": {"agree": 1, "disagree": 1}, "on_each_pair's_order": {"agree": 1, "disagree": 0}, "mean_difference": 0.745, "mean_absolute_difference_as_percent_of_the_mean_size": 150.5, "mean_absolute_difference_in_changes_between_members_as_percent_of_their_mean_size": 247.8}}}, {"quantity": "the energy for the atom to leave with its ligands, in eV", "methods_and_checks": ["A model of a step in thermal atomic layer etching. Materials and reagents are varied systematically, so this pair needn't be a known or workable etch. Each value is the energy of its equation's right side less the left, so a large positive one is a very unfavourable step. What isn't in square brackets is a gas. Each gas is the one written molecule, though some would condense or form dimers, as those of Al and Ga do strongly. Plane-wave PAW DFT, with no zero-point terms. Learned potentials proposed the structures, r²SCAN+rVV10 converged them, and any other method is a single point on those. RPBE has no dispersion term, so can put a state that dispersion binds, as it does a large adsorbed molecule, far too high. This sort of step hasn't been checked against measurements on surfaces. With two or more ligands on the atom, one search alone can miss a far lower form. "], "members": [{"member": "1", "note": "[Sr with 1 py] → [vacancy] + SrF₂(py).", "r²SCAN+rVV10": 6.45, "HSE06-D3(BJ)": 6.38, "rev-vdW-DF2": 5.86, "RPBE": 4.47, "ωB97M-V": 6.51}, {"member": "2", "note": "[Sr with 2 py] → [vacancy] + SrF₂(py)₂. By a learned potential, the surface with 2 py on its Sr atom is metastable by about 0.4 eV. Its own record lists a doubt.", "r²SCAN+rVV10": 5.97, "HSE06-D3(BJ)": 5.9, "rev-vdW-DF2": 5.27, "RPBE": 3.2, "ωB97M-V": 6.02}], "agreement": {"margin": 0.03, "all methods but RPBE": {"on_each_member's_sign": {"agree": 2, "disagree": 0}, "on_each_pair's_order": {"agree": 1, "disagree": 0}}, "all methods": {"on_each_member's_sign": {"agree": 2, "disagree": 0}, "on_each_pair's_order": {"agree": 1, "disagree": 0}}, "HSE06-D3(BJ) against r²SCAN+rVV10": {"on_each_member's_sign": {"agree": 2, "disagree": 0}, "on_each_pair's_order": {"agree": 1, "disagree": 0}, "mean_difference": -0.07, "mean_absolute_difference_as_percent_of_the_mean_size": 1.1, "mean_absolute_difference_in_changes_between_members_as_percent_of_their_mean_size": 0.0}, "rev-vdW-DF2 against r²SCAN+rVV10": {"on_each_member's_sign": {"agree": 2, "disagree": 0}, "on_each_pair's_order": {"agree": 1, "disagree": 0}, "mean_difference": -0.645, "mean_absolute_difference_as_percent_of_the_mean_size": 10.4, "mean_absolute_difference_in_changes_between_members_as_percent_of_their_mean_size": 22.9}, "ωB97M-V against r²SCAN+rVV10": {"on_each_member's_sign": {"agree": 2, "disagree": 0}, "on_each_pair's_order": {"agree": 1, "disagree": 0}, "mean_difference": 0.055, "mean_absolute_difference_as_percent_of_the_mean_size": 0.9, "mean_absolute_difference_in_changes_between_members_as_percent_of_their_mean_size": 2.1}, "RPBE against r²SCAN+rVV10": {"on_each_member's_sign": {"agree": 2, "disagree": 0}, "on_each_pair's_order": {"agree": 1, "disagree": 0}, "mean_difference": -2.38, "mean_absolute_difference_as_percent_of_the_mean_size": 38.2, "mean_absolute_difference_in_changes_between_members_as_percent_of_their_mean_size": 164.6}}}, {"quantity": "the energy of the whole removal from this site, in eV", "methods_and_checks": ["A model of a step in thermal atomic layer etching. Materials and reagents are varied systematically, so this pair needn't be a known or workable etch. Each value is the energy of its equation's right side less the left, so a large positive one is a very unfavourable step. What isn't in square brackets is a gas. Each gas is the one written molecule, though some would condense or form dimers, as those of Al and Ga do strongly. Plane-wave PAW DFT, with no zero-point terms. Learned potentials proposed the structures, r²SCAN+rVV10 converged them, and any other method is a single point on those. RPBE has no dispersion term, so can put a state that dispersion binds, as it does a large adsorbed molecule, far too high. This sort of step hasn't been checked against measurements on surfaces. With two or more ligands on the atom, one search alone can miss a far lower form. "], "members": [{"member": "1", "note": "[surface] + pyridine → [vacancy] + SrF₂(py).", "r²SCAN+rVV10": 5.84, "HSE06-D3(BJ)": 5.69, "rev-vdW-DF2": 5.31, "RPBE": 4.32, "ωB97M-V": 5.91}, {"member": "2", "note": "[surface] + 2 pyridine → [vacancy] + SrF₂(py)₂. Its own record lists a doubt.", "r²SCAN+rVV10": 4.98, "HSE06-D3(BJ)": 4.82, "rev-vdW-DF2": 4.49, "RPBE": 3.7, "ωB97M-V": 5.03}], "agreement": {"margin": 0.03, "all methods but RPBE": {"on_each_member's_sign": {"agree": 2, "disagree": 0}, "on_each_pair's_order": {"agree": 1, "disagree": 0}}, "all methods": {"on_each_member's_sign": {"agree": 2, "disagree": 0}, "on_each_pair's_order": {"agree": 1, "disagree": 0}}, "HSE06-D3(BJ) against r²SCAN+rVV10": {"on_each_member's_sign": {"agree": 2, "disagree": 0}, "on_each_pair's_order": {"agree": 1, "disagree": 0}, "mean_difference": -0.155, "mean_absolute_difference_as_percent_of_the_mean_size": 2.9, "mean_absolute_difference_in_changes_between_members_as_percent_of_their_mean_size": 1.2}, "rev-vdW-DF2 against r²SCAN+rVV10": {"on_each_member's_sign": {"agree": 2, "disagree": 0}, "on_each_pair's_order": {"agree": 1, "disagree": 0}, "mean_difference": -0.51, "mean_absolute_difference_as_percent_of_the_mean_size": 9.4, "mean_absolute_difference_in_changes_between_members_as_percent_of_their_mean_size": 4.7}, "ωB97M-V against r²SCAN+rVV10": {"on_each_member's_sign": {"agree": 2, "disagree": 0}, "on_each_pair's_order": {"agree": 1, "disagree": 0}, "mean_difference": 0.06, "mean_absolute_difference_as_percent_of_the_mean_size": 1.1, "mean_absolute_difference_in_changes_between_members_as_percent_of_their_mean_size": 2.3}, "RPBE against r²SCAN+rVV10": {"on_each_member's_sign": {"agree": 2, "disagree": 0}, "on_each_pair's_order": {"agree": 1, "disagree": 0}, "mean_difference": -1.4, "mean_absolute_difference_as_percent_of_the_mean_size": 25.9, "mean_absolute_difference_in_changes_between_members_as_percent_of_their_mean_size": 27.9}}}, {"quantity": "the energy of the whole removal from the bulk crystal, in eV", "methods_and_checks": ["A model of a step in thermal atomic layer etching. Materials and reagents are varied systematically, so this pair needn't be a known or workable etch. Each value is the energy of its equation's right side less the left, so a large positive one is a very unfavourable step. What isn't in square brackets is a gas. Each gas is the one written molecule, though some would condense or form dimers, as those of Al and Ga do strongly. Plane-wave PAW DFT, with no zero-point terms. Learned potentials proposed the structures, r²SCAN+rVV10 converged them, and any other method is a single point on those. RPBE has no dispersion term, so can put a state that dispersion binds, as it does a large adsorbed molecule, far too high. This sort of step hasn't been checked against measurements on surfaces. With two or more ligands on the atom, one search alone can miss a far lower form. "], "members": [{"member": "1", "note": "[Sr's share of the crystal] + pyridine → SrF₂(py).", "r²SCAN+rVV10": 3.68, "HSE06-D3(BJ)": 3.62, "rev-vdW-DF2": 3.29, "RPBE": 2.56, "ωB97M-V": 3.67}, {"member": "2", "note": "[Sr's share of the crystal] + 2 pyridine → SrF₂(py)₂. Its own record lists a doubt.", "r²SCAN+rVV10": 2.82, "HSE06-D3(BJ)": 2.76, "rev-vdW-DF2": 2.47, "RPBE": 1.94, "ωB97M-V": 2.79}], "agreement": {"margin": 0.03, "all methods but RPBE": {"on_each_member's_sign": {"agree": 2, "disagree": 0}, "on_each_pair's_order": {"agree": 1, "disagree": 0}}, "all methods": {"on_each_member's_sign": {"agree": 2, "disagree": 0}, "on_each_pair's_order": {"agree": 1, "disagree": 0}}, "HSE06-D3(BJ) against r²SCAN+rVV10": {"on_each_member's_sign": {"agree": 2, "disagree": 0}, "on_each_pair's_order": {"agree": 1, "disagree": 0}, "mean_difference": -0.06, "mean_absolute_difference_as_percent_of_the_mean_size": 1.8, "mean_absolute_difference_in_changes_between_members_as_percent_of_their_mean_size": 0.0}, "rev-vdW-DF2 against r²SCAN+rVV10": {"on_each_member's_sign": {"agree": 2, "disagree": 0}, "on_each_pair's_order": {"agree": 1, "disagree": 0}, "mean_difference": -0.37, "mean_absolute_difference_as_percent_of_the_mean_size": 11.4, "mean_absolute_difference_in_changes_between_members_as_percent_of_their_mean_size": 4.7}, "ωB97M-V against r²SCAN+rVV10": {"on_each_member's_sign": {"agree": 2, "disagree": 0}, "on_each_pair's_order": {"agree": 1, "disagree": 0}, "mean_difference": -0.02, "mean_absolute_difference_as_percent_of_the_mean_size": 0.6, "mean_absolute_difference_in_changes_between_members_as_percent_of_their_mean_size": 2.3}, "RPBE against r²SCAN+rVV10": {"on_each_member's_sign": {"agree": 2, "disagree": 0}, "on_each_pair's_order": {"agree": 1, "disagree": 0}, "mean_difference": -1.0, "mean_absolute_difference_as_percent_of_the_mean_size": 30.8, "mean_absolute_difference_in_changes_between_members_as_percent_of_their_mean_size": 27.9}}}]}